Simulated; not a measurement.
{"series": "Adsorption of AcOH on monoclinic HfO₂(-111)", "what_changes": "how the surface is ended", "about": "These values are gathered from the members' own records, and the series may have further members that aren't given here. A pair of members is compared in the methods that have both. The methods disagree on it if two put it in opposite orders, each by more than any stated margin, and it's otherwise too close to tell if one is within that margin. Signs are counted likewise. A percentage is null where the mean size is within the margin. Agreement between methods doesn't show that they're right.", "quantities": [{"quantity": "adsorption energy, in eV", "methods_and_checks": ["Plane-wave PAW DFT, with one adsorbate in a periodic slab's cell. A learned potential proposed the poses, r²SCAN+rVV10 relaxed the best, and the other functionals took its lowest structure, which they relaxed again on metals and left as it was elsewhere, so another form may be lower in them. Each value is for the lowest structure found in which the adsorbate stays whole, counted from the clean slab and the free adsorbate, and is negative for binding. A member that reacted in every start, or in effect in its lowest structure, is missing. Reactions weren't searched for and no barrier was calculated, so a member with no remark on a lower product may be only metastable too. Members can also differ in their cell, as each one's coverage shows, and unlike surfaces in their slab's thickness and in how fully they're ended."], "members": [{"member": "bare monoclinic HfO₂(-111)", "note": "0.8 per nm²; O bonded to the surface's Hf at 2.10 Å; the search also met a lower product of a reaction, at -2.98 eV in r²SCAN+rVV10", "r²SCAN+rVV10": -1.73, "rev-vdW-DF2": -1.38, "RPBE-D3": -0.91, "HSE06-D3": -1.66, "ωB97M-V": -1.8}, {"member": "chlorinated monoclinic HfO₂(-111), with 2.3 terminal Cl and 6.9 bridging Cl per nm²", "note": "0.8 per nm²; O bonded to the surface's Hf at 2.24 Å, hydrogen-bonded; its class is unchecked against measurements", "r²SCAN+rVV10": -0.68, "rev-vdW-DF2": -0.55, "RPBE-D3": -0.26, "HSE06-D3": -0.65, "ωB97M-V": -0.68}, {"member": "fluorinated monoclinic HfO₂(-111), with 18.3 F per nm²", "note": "0.8 per nm²; O bonded to the surface's Hf at 2.16 Å, hydrogen-bonded, with 1 Hf–F bond of the slab opened; counted from a metastable form of the clean slab; its class is unchecked against measurements", "r²SCAN+rVV10": -1.51, "rev-vdW-DF2": -1.26, "RPBE-D3": -0.94, "HSE06-D3": -1.5, "ωB97M-V": -1.51}, {"member": "hydroxylated monoclinic HfO₂(-111), with 2.3 terminal OH and 2.3 bridging OH per nm²", "note": "0.8 per nm²; O bonded to the surface's Hf at 2.18 Å, hydrogen-bonded; the search also met a lower product of a reaction, at -2.51 eV in r²SCAN+rVV10; its class is unchecked against measurements", "r²SCAN+rVV10": -1.68, "rev-vdW-DF2": -1.46, "RPBE-D3": -1.28, "HSE06-D3": -1.63, "ωB97M-V": -1.64}, {"member": "hydroxylated monoclinic HfO₂(-111), with 2.3 terminal OH, 2.3 bridging OH and 2.3 H₂O per nm²", "note": "0.8 per nm²; O bonded to the surface's Hf at 2.26 Å, hydrogen-bonded; the search also met a lower product of a reaction, at -1.80 eV in r²SCAN+rVV10; its class is unchecked against measurements", "r²SCAN+rVV10": -1.52, "rev-vdW-DF2": -1.29, "RPBE-D3": -1.12, "HSE06-D3": -1.44, "ωB97M-V": -1.45}], "agreement": {"margin": 0.05, "all methods": {"on_each_member's_sign": {"agree": 5, "disagree": 0}, "on_each_pair's_order": {"agree": 6, "disagree": 3, "too_close_to_tell": 1}}, "rev-vdW-DF2 against r²SCAN+rVV10": {"on_each_member's_sign": {"agree": 5, "disagree": 0}, "on_each_pair's_order": {"agree": 8, "disagree": 0, "too_close_to_tell": 2}, "mean_difference": 0.236, "mean_absolute_difference_as_percent_of_the_mean_size": 16.6, "mean_absolute_difference_in_changes_between_members_as_percent_of_their_mean_size": 20.7}, "RPBE-D3 against r²SCAN+rVV10": {"on_each_member's_sign": {"agree": 5, "disagree": 0}, "on_each_pair's_order": {"agree": 6, "disagree": 1, "too_close_to_tell": 3}, "mean_difference": 0.522, "mean_absolute_difference_as_percent_of_the_mean_size": 36.7, "mean_absolute_difference_in_changes_between_members_as_percent_of_their_mean_size": 44.5}, "HSE06-D3 against r²SCAN+rVV10": {"on_each_member's_sign": {"agree": 5, "disagree": 0}, "on_each_pair's_order": {"agree": 8, "disagree": 0, "too_close_to_tell": 2}, "mean_difference": 0.048, "mean_absolute_difference_as_percent_of_the_mean_size": 3.4, "mean_absolute_difference_in_changes_between_members_as_percent_of_their_mean_size": 7.9}, "ωB97M-V against r²SCAN+rVV10": {"on_each_member's_sign": {"agree": 5, "disagree": 0}, "on_each_pair's_order": {"agree": 8, "disagree": 0, "too_close_to_tell": 2}, "mean_difference": 0.008, "mean_absolute_difference_as_percent_of_the_mean_size": 2.5, "mean_absolute_difference_in_changes_between_members_as_percent_of_their_mean_size": 14.1}}}]}